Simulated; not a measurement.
{"material": "amorphous Si₈₄Ta₁₆ oxynitride with 26% N", "family": "silicate, aluminate and oxynitride glasses", "design": {"Al": 0, "Mg": 0, "Sr": 0, "La": 0, "Y": 0, "Sc": 0, "Ta": 16, "Ti": 0, "nitrogen": 26}, "nominal_atomic_percent": {"Si": 29.57, "Ta": 5.63, "O": 47.95, "N": 16.85}, "method": "One small cell of this glass, which a learned potential quenched from the melt. r²SCAN in the DFT code relaxed the atoms without spin, in a cell whose volume the potential had set, and HSE06 was run on the result. A gap lies between a cell's highest filled and lowest empty levels at Γ, so tail and defect states count. The formation energy is from the elements' crystals and O₂ and N₂ molecules, with no correction. The quench is many orders of magnitude faster than any real melt's, and the glass has no hydrogen or pores, so a deposited film may be denser or lighter. This composition may crystallise, unmix or lose nitrogen when it is really melted.", "check_against_measurements": "None of these values has been checked against measurements.", "atoms_in_the_cell": {"N": 14, "O": 39, "Si": 25, "Ta": 4}, "shows_crystalline_order": false, "formation_energy_ev_per_atom": -2.296, "r2scan_gap_ev": 2.26, "hse06_gap_ev": 3.18, "relaxation": {"converged": true, "steps": 7, "energy_change_ev": -0.264, "largest_force_left_ev_per_angstrom": 0.042}, "structure_from_the_learned_potential": {"cubic_cell_side_angstrom": 10.454, "positions_angstrom": {"N": [[5.156, 0.987, 9.08], [8.391, 8.491, 5.969], [8.142, 4.266, 0.961], [9.694, 4.366, 6.266], [0.067, 6.885, 4.861], [0.922, 9.303, 5.609], [9.488, 4.487, 3.86], [4.153, 0.741, 1.24], [2.678, 1.84, 9.508], [1.552, 1.118, 3.706], [6.13, 10.128, 6.253], [1.265, 8.571, 2.494], [5.672, 2.209, 7.11], [7.271, 9.767, 8.482]], "O": [[0.756, 7.51, 10.09], [9.338, 9.556, 0.073], [3.7, 6.509, 5.873], [5.923, 2.74, 0.553], [0.503, 5.298, 8.336], [7.198, 7.84, 3.456], [2.339, 9.593, 10.272], [6.986, 0.468, 0.469], [7.028, 3.861, 5.335], [0.556, 3.143, 2.058], [3.619, 5.459, 3.335], [2.993, 2.028, 7.118], [4.177, 6.402, 8.593], [6.417, 5.255, 9.517], [1.283, 0.075, 7.936], [4.295, 3.848, 8.737], [4.187, 5.253, 0.563], [0.33, 8.021, 7.543], [3.676, 9.807, 4.703], [0.48, 5.061, 0.399], [5.889, 4.535, 2.475], [5.33, 1.925, 4.444], [8.89, 6.265, 9.687], [5.552, 9.573, 2.817], [9.558, 1.011, 2.504], [9.935, 6.566, 2.212], [0.422, 2.579, 7.978], [1.195, 0.771, 1.058], [7.583, 10.444, 4.012], [9.504, 8.892, 3.551], [1.769, 4.806, 5.046], [7.02, 8.444, 0.738], [3.071, 8.495, 7.394], [7.343, 2.347, 2.741], [8.691, 3.875, 8.749], [5.176, 7.084, 2.028], [5.787, 7.701, 7.07], [8.815, 2.048, 4.888], [4.369, 4.072, 5.494]], "Si": [[0.645, 1.585, 2.406], [8.104, 8.866, 4.307], [8.361, 1.371, 3.492], [0.082, 6.099, 9.685], [3.365, 5.201, 4.938], [0.168, 5.172, 5.039], [2.789, 0.701, 0.295], [0.037, 7.612, 3.281], [5.48, 1.161, 0.311], [8.627, 3.664, 5.124], [10.127, 8.104, 6.029], [4.771, 5.17, 9.487], [7.968, 4.904, 9.803], [4.169, 2.266, 8.336], [6.802, 3.453, 1.681], [5.618, 3.056, 5.653], [6.247, 8.254, 2.165], [10.079, 3.988, 7.865], [6.14, 0.651, 7.74], [1.567, 9.116, 7.217], [6.994, 8.835, 7.036], [4.678, 5.554, 2.091], [4.194, 7.281, 7.234], [1.748, 1.637, 8.128], [7.685, 9.635, 10.216]], "Ta": [[5.393, 0.081, 4.459], [1.913, 9.82, 4.032], [9.834, 4.647, 1.912], [0.709, 9.105, 0.616]]}}, "structure_relaxed_by_dft": {"cubic_cell_side_angstrom": 10.454, "positions_angstrom": {"N": [[5.103, 0.986, 9.081], [8.408, 8.514, 5.99], [8.109, 4.261, 0.938], [9.724, 4.373, 6.27], [0.065, 6.878, 4.851], [0.957, 9.292, 5.565], [9.582, 4.491, 3.853], [4.079, 0.73, 1.209], [2.638, 1.853, 9.485], [1.469, 1.11, 3.674], [6.11, 10.146, 6.283], [1.256, 8.582, 2.485], [5.697, 2.266, 7.137], [7.254, 9.771, 8.518]], "O": [[0.771, 7.47, 10.096], [9.324, 9.54, 0.077], [3.747, 6.512, 5.865], [5.87, 2.714, 0.599], [0.525, 5.237, 8.389], [7.158, 7.854, 3.519], [2.293, 9.589, 10.225], [6.945, 0.459, 0.488], [7.088, 3.879, 5.328], [0.421, 3.064, 1.961], [3.61, 5.482, 3.326], [3.011, 2.047, 7.106], [4.177, 6.408, 8.593], [6.412, 5.261, 9.494], [1.32, 0.075, 7.87], [4.281, 3.847, 8.78], [4.194, 5.27, 0.573], [0.37, 8.018, 7.506], [3.64, 9.955, 4.769], [0.521, 5.051, 0.461], [5.891, 4.553, 2.474], [5.449, 1.924, 4.456], [8.914, 6.234, 9.702], [5.516, 9.581, 2.858], [9.508, 0.913, 2.502], [9.879, 6.573, 2.195], [0.403, 2.549, 7.935], [1.156, 0.717, 1.036], [7.574, 10.436, 4.035], [9.502, 8.876, 3.567], [1.814, 4.826, 5.076], [7.04, 8.444, 0.796], [3.114, 8.503, 7.373], [7.406, 2.4, 2.756], [8.681, 3.866, 8.729], [5.169, 7.104, 2.043], [5.825, 7.696, 7.091], [8.858, 2.05, 4.882], [4.433, 4.079, 5.448]], "Si": [[0.566, 1.53, 2.351], [8.105, 8.868, 4.328], [8.36, 1.355, 3.512], [0.101, 6.054, 9.723], [3.406, 5.208, 4.932], [0.212, 5.169, 5.054], [2.741, 0.722, 0.26], [0.023, 7.597, 3.259], [5.425, 1.131, 0.315], [8.685, 3.671, 5.095], [10.16, 8.136, 6.002], [4.763, 5.175, 9.493], [7.955, 4.899, 9.773], [4.143, 2.277, 8.353], [6.774, 3.445, 1.685], [5.685, 3.077, 5.666], [6.233, 8.274, 2.204], [10.083, 3.962, 7.869], [6.133, 0.708, 7.77], [1.615, 9.114, 7.173], [6.997, 8.864, 7.06], [4.681, 5.571, 2.095], [4.226, 7.28, 7.231], [1.749, 1.642, 8.086], [7.678, 9.638, 10.254]], "Ta": [[5.386, 0.087, 4.507], [1.919, 9.847, 3.98], [9.783, 4.622, 1.883], [0.712, 9.078, 0.59]]}}, "run_times": ["a learned potential's quench at 7 K/ps in LAMMPS, 4 melts to a run, 4 runs (398 to 403 atoms): 3,534 to 4,655 s each on 4 vCPUs (AMD EPYC).", "a learned potential's quench of 6 small cells in LAMMPS (82 atoms): 228 s on 4 vCPUs (AMD EPYC).", "r²SCAN relaxation, 6 runs (77 to 82 atoms): 26 to 93 s each on 16 vCPUs (AMD EPYC, Intel Xeon).", "r²SCAN single point, 6 runs (77 to 82 atoms): 5 to 28 s each on 16 vCPUs (AMD EPYC, Intel Xeon).", "HSE06 single point, 6 runs (77 to 82 atoms): 12 to 44 s each on 16 vCPUs (AMD EPYC, Intel Xeon)."]}